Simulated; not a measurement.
{"series": "Core-level shifts of the host's atoms around an interstitial guest in silicon", "what_changes": "the guest and the charge, and with them at times the shape or the kind of site", "about": "These values are gathered from the members' own records, and the series may have further members that aren't given here. A pair of members is compared in the methods that have both. The methods disagree on it if two put it in opposite orders, each by more than any stated margin, and it's otherwise too close to tell if one is within that margin. Signs are counted likewise. A percentage is null where the mean size is within the margin. Agreement between methods doesn't show that they're right.", "quantities": [{"quantity": "the Si 2p shift of the defect's own Si, or else of the one whose bonds it changes most, or if our count of bonds finds none, of the one within 5.5 Å that has the largest initial-state shift, against its own site in the perfect crystal (or, if it's on none, the mean of the sites), in eV", "methods_and_checks": ["Each is a ΔSCF shift in VASP, with a whole core hole, on r²SCAN's structure in a cell of 216 sites, and is positive for a higher binding energy. A small v is a vacancy. This method missed its lab check: r²SCAN's shifts of hosts' atoms were a mean 56% off those measured for the same bonds at surfaces, at interfaces and in films, mostly too large at charged defects and too small at neutral ones, and its shifts of guests were 89% off. That of Si–H in silicon had the wrong sign, and no metal's line was checked. In our tests on a few gas molecules, the frozen core of this PAW file for Si made Si 2p shifts about 10% larger than all-electron ΔSCF's in PySCF with bonds to F or Cl, and about 20% with bonds to O. With one k-point, atoms that should be alike beside a deep defect in silicon can differ in their places and shifts, and the most shifted of them is the one given. "], "members": [{"member": "Ag_i(+1)", "note": "The Si is on or near a site of its own, 2.5 Å from the nearest part of the defect, and has 4 Si at 2.33 to 2.44 Å and 1 Ag at 2.50 Å.", "r²SCAN": 0.55, "HSE06": 0.56, "PBEsol": 0.51}, {"member": "Al_i(+1)", "note": "The Si is on or near a site of its own, 2.5 Å from the nearest part of the defect, and has 4 Si at 2.36 to 2.42 Å and 1 Al at 2.48 Å.", "r²SCAN": 0.67, "HSE06": 0.66, "PBEsol": 0.63}, {"member": "As_i(-1)", "note": "The Si is on or near a site of its own, 2.3 Å from the nearest part of the defect, and has 1 As at 2.26 Å and 3 Si at 2.29 to 2.37 Å.", "r²SCAN": -0.74, "HSE06": -0.79, "PBEsol": -0.65}, {"member": "Au_i(+1)", "note": "The Si is on or near a site of its own, 2.4 Å from the nearest part of the defect, and has 4 Si at 2.32 to 2.57 Å and 1 Au at 2.45 Å.", "r²SCAN": 0.6, "HSE06": 0.61, "PBEsol": 0.56}, {"member": "B_i(+1)", "note": "The Si is part of the defect itself, on no site of Si's own or sharing one, and has 1 B at 2.02 Å and 6 Si at 2.51 to 2.52 Å.", "r²SCAN": 1.43, "HSE06": 1.54, "PBEsol": 1.28}, {"member": "B_i(-1)", "note": "The Si is part of the defect itself, on no site of Si's own or sharing one, and has 1 B at 1.94 Å and 3 Si at 2.30 to 2.57 Å. With the hole the lowest empty level lies only 0.17 eV in PBEsol above the highest filled one, at this k-point. So some charge may have fallen towards that hole, or another final state may lie close by, and this shift is less sure.", "r²SCAN": -0.53, "HSE06": -0.55, "PBEsol": -0.45}, {"member": "Be_i(+2)", "note": "The Si is on or near a site of its own, 2.4 Å from the nearest part of the defect, and has 4 Si at 2.38 Å and 1 Be at 2.40 Å. It was chosen for its initial-state shift. With the hole the lowest empty level lies only 0.17 eV in PBEsol above the highest filled one, at this k-point. So some charge may have fallen towards that hole, or another final state may lie close by, and this shift is less sure.", "r²SCAN": 0.95, "HSE06": 0.96, "PBEsol": 0.87}, {"member": "Ca_i(+2)", "note": "The Si is on or near a site of its own, 2.6 Å from the nearest part of the defect, and has 4 Si at 2.31 to 2.50 Å and 1 Ca at 2.58 Å.", "r²SCAN": 0.97, "HSE06": 1.01, "PBEsol": 0.92}, {"member": "Cd_i(+2)", "note": "The Si is on or near a site of its own, 2.5 Å from the nearest part of the defect, and has 4 Si at 2.33 to 2.47 Å and 1 Cd at 2.54 Å.", "r²SCAN": 1.01, "HSE06": 1.03, "PBEsol": 0.94}, {"member": "Cl_i(+1)", "note": "The Si is on or near a site of its own, 2.1 Å from the nearest part of the defect, and has 1 Cl at 2.14 Å and 3 Si at 2.31 to 2.37 Å.", "r²SCAN": 1.04, "HSE06": 1.11, "PBEsol": 0.93}, {"member": "Cu_i(+1)", "note": "The Si is on or near a site of its own, 2.4 Å from the nearest part of the defect, and has 4 Si at 2.35 to 2.40 Å and 1 Cu at 2.41 Å.", "r²SCAN": 0.52, "HSE06": 0.53, "PBEsol": 0.47}, {"member": "F_i(+1)", "note": "The Si is on or near a site of its own, 1.7 Å from the nearest part of the defect, and has 1 F at 1.75 Å and 3 Si at 2.33 Å.", "r²SCAN": 1.6, "HSE06": 1.66, "PBEsol": 1.42}, {"member": "F_i(-1)", "note": "The Si is on or near a site of its own, 2.8 Å from the nearest part of the defect, and has 4 Si at 2.35 to 2.37 Å and 1 F at 2.75 Å. It was chosen for its initial-state shift.", "r²SCAN": -0.45, "HSE06": -0.45, "PBEsol": -0.41}, {"member": "Ga_i(+1)", "note": "The Si is on or near a site of its own, 2.5 Å from the nearest part of the defect, and has 4 Si at 2.35 to 2.43 Å and 1 Ga at 2.49 Å.", "r²SCAN": 0.62, "HSE06": 0.63, "PBEsol": 0.58}, {"member": "Ge_i(+2)", "note": "The Si is on or near a site of its own, 2.5 Å from the nearest part of the defect, and has 4 Si at 2.35 to 2.45 Å and 1 Ge at 2.50 Å.", "r²SCAN": 1.04, "HSE06": 1.06, "PBEsol": 0.97}, {"member": "Ge_i(0)", "note": "The Si is part of the defect itself, on no site of Si's own or sharing one, and has 6 Si at 2.32 to 2.95 Å and 1 Ge at 2.45 Å. Another Si shifts the other way, by +0.33 eV in r²SCAN.", "r²SCAN": -0.05, "HSE06": -0.06, "PBEsol": 0.0}, {"member": "H_i(+1)", "note": "The Si is on or near a site of its own, 1.6 Å from the nearest part of the defect, and has 1 H at 1.59 Å and 3 Si at 2.34 Å. With the hole the lowest empty level lies only 0.11 eV in r²SCAN above the highest filled one, at this k-point, and the far atoms feel only part of the charge that they do of a hole in the perfect crystal (66% in r²SCAN). So some charge may have fallen towards that hole, or another final state may lie close by, and this shift is less sure.", "r²SCAN": 0.98, "HSE06": 1.1}, {"member": "H_i(-1)", "note": "The Si is on or near a site of its own, 1.7 Å from the nearest part of the defect, and has 1 H at 1.68 Å and 4 Si at 2.34 to 2.53 Å.", "r²SCAN": -0.44, "HSE06": -0.45, "PBEsol": -0.41}, {"member": "Ir_i(-1)", "note": "The Si is on or near a site of its own, 2.4 Å from the nearest part of the defect, and has 4 Si at 2.30 to 2.45 Å and 1 Ir at 2.37 Å.", "r²SCAN": -0.44, "HSE06": -0.46, "PBEsol": -0.42}, {"member": "Li_i(+1)", "note": "The Si is on or near a site of its own, 2.4 Å from the nearest part of the defect, and has 4 Si at 2.34 to 2.40 Å and 1 Li at 2.44 Å.", "r²SCAN": 0.5, "HSE06": 0.51, "PBEsol": 0.46}, {"member": "Mg_i(+2)", "note": "The Si is on or near a site of its own, 2.5 Å from the nearest part of the defect, and has 4 Si at 2.34 to 2.44 Å and 1 Mg at 2.50 Å.", "r²SCAN": 0.99, "HSE06": 1.02, "PBEsol": 0.93}, {"member": "Mo_i(0)", "note": "The Si is on or near a site of its own, 2.4 Å from the nearest part of the defect, and has 4 Si at 2.33 to 2.40 Å and 1 Mo at 2.43 Å.", "r²SCAN": 0.28, "HSE06": 0.3, "PBEsol": 0.24}, {"member": "N_i(-1)", "note": "The Si is on or near a site of its own, 1.6 Å from the nearest part of the defect, and has 1 N at 1.64 Å and 3 Si at 2.31 to 2.34 Å.", "r²SCAN": -0.66, "HSE06": -0.7, "PBEsol": -0.62}, {"member": "Na_i(+1)", "note": "The Si is on or near a site of its own, 2.5 Å from the nearest part of the defect, and has 4 Si at 2.32 to 2.44 Å and 1 Na at 2.50 Å.", "r²SCAN": 0.5, "HSE06": 0.52, "PBEsol": 0.48}, {"member": "Nb_i(-1)", "note": "The Si is on or near a site of its own, 2.8 Å from the nearest part of the defect, and has 4 Si at 2.34 to 2.42 Å and 1 Nb at 2.77 Å.", "r²SCAN": -0.37, "HSE06": -0.4, "PBEsol": -0.31}, {"member": "Ni_i(0)", "note": "The Si is on or near a site of its own, 2.3 Å from the nearest part of the defect, and has 1 Ni at 2.29 Å and 4 Si at 2.34 to 2.42 Å.", "r²SCAN": 0.04, "HSE06": 0.03, "PBEsol": 0.03}, {"member": "O_i(0)", "note": "The Si is on or near a site of its own, 1.6 Å from the nearest part of the defect, and has 1 O at 1.61 Å and 3 Si at 2.33 Å.", "r²SCAN": 0.58, "HSE06": 0.55, "PBEsol": 0.5}, {"member": "Pd_i(0)", "note": "The Si is on or near a site of its own, 2.5 Å from the nearest part of the defect, and has 4 Si at 2.33 to 2.41 Å and 1 Pd at 2.48 Å.", "r²SCAN": 0.08, "HSE06": 0.08, "PBEsol": 0.06}, {"member": "Pt_i(0)", "note": "The Si is on or near a site of its own, 2.4 Å from the nearest part of the defect, and has 4 Si at 2.31 to 2.52 Å and 1 Pt at 2.40 Å.", "r²SCAN": 0.1, "HSE06": 0.09, "PBEsol": 0.09}, {"member": "Re_i(+1)", "note": "The Si is on or near a site of its own, 2.4 Å from the nearest part of the defect, and has 4 Si at 2.34 to 2.40 Å and 1 Re at 2.43 Å.", "r²SCAN": 0.7, "HSE06": 0.75, "PBEsol": 0.6}, {"member": "Rh_i(-1)", "note": "The Si is on or near a site of its own, 2.4 Å from the nearest part of the defect, and has 4 Si at 2.31 to 2.41 Å and 1 Rh at 2.37 Å.", "r²SCAN": -0.46, "HSE06": -0.48, "PBEsol": -0.44}, {"member": "Sc_i(+3)", "note": "The Si is on or near a site of its own, 2.5 Å from the nearest part of the defect, and has 4 Si at 2.33 to 2.47 Å and 1 Sc at 2.54 Å. With the hole the lowest empty level lies only 0.17 eV in PBEsol above the highest filled one, at this k-point. So some charge may have fallen towards that hole, or another final state may lie close by, and this shift is less sure.", "r²SCAN": 1.43, "HSE06": 1.5, "PBEsol": 1.33}, {"member": "Ta_i(-1)", "note": "The Si is on or near a site of its own, 2.8 Å from the nearest part of the defect, and has 4 Si at 2.34 to 2.42 Å and 1 Ta at 2.77 Å.", "r²SCAN": -0.34, "HSE06": -0.37, "PBEsol": -0.27}, {"member": "Tc_i(+1)", "note": "The Si is on or near a site of its own, 2.4 Å from the nearest part of the defect, and has 4 Si at 2.33 to 2.40 Å and 1 Tc at 2.43 Å.", "r²SCAN": 0.65, "HSE06": 0.71, "PBEsol": 0.54}, {"member": "W_i(0)", "note": "The Si is on or near a site of its own, 2.4 Å from the nearest part of the defect, and has 4 Si at 2.33 to 2.40 Å and 1 W at 2.43 Å.", "r²SCAN": 0.32, "HSE06": 0.33, "PBEsol": 0.28}, {"member": "Y_i(+3)", "note": "The Si is on or near a site of its own, 2.6 Å from the nearest part of the defect, and has 4 Si at 2.31 to 2.52 Å and 1 Y at 2.61 Å.", "r²SCAN": 1.42, "HSE06": 1.48, "PBEsol": 1.32}, {"member": "Zn_i(+2)", "note": "The Si is on or near a site of its own, 2.5 Å from the nearest part of the defect, and has 4 Si at 2.36 to 2.42 Å and 1 Zn at 2.46 Å. With the hole the lowest empty level lies only 0.06 eV in PBEsol above the highest filled one, at this k-point. So some charge may have fallen towards that hole, or another final state may lie close by, and this shift is less sure.", "r²SCAN": 0.98, "HSE06": 1.0, "PBEsol": 0.91}, {"member": "Zn_i(0)", "note": "The Si is on or near a site of its own, 2.5 Å from the nearest part of the defect, and has 4 Si at 2.36 to 2.41 Å and 1 Zn at 2.46 Å.", "r²SCAN": 0.25, "HSE06": 0.25, "PBEsol": 0.24}], "agreement": {"margin": 0.1, "all methods": {"on_each_member's_sign": {"agree": 34, "disagree": 0, "too_close_to_tell": 4}, "on_each_pair's_order": {"agree": 604, "disagree": 0, "too_close_to_tell": 99}}, "HSE06 against r²SCAN": {"on_each_member's_sign": {"agree": 34, "disagree": 0, "too_close_to_tell": 4}, "on_each_pair's_order": {"agree": 614, "disagree": 0, "too_close_to_tell": 89}, "mean_difference": 0.0145, "mean_absolute_difference_as_percent_of_the_mean_size": 4.5, "mean_absolute_difference_in_changes_between_members_as_percent_of_their_mean_size": 5.7}, "PBEsol against r²SCAN": {"on_each_member's_sign": {"agree": 33, "disagree": 0, "too_close_to_tell": 4}, "on_each_pair's_order": {"agree": 576, "disagree": 0, "too_close_to_tell": 90}, "mean_difference": -0.0332, "mean_absolute_difference_as_percent_of_the_mean_size": 9.2, "mean_absolute_difference_in_changes_between_members_as_percent_of_their_mean_size": 9.7}}}]}